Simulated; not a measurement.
{"series": "Adsorption of W(NtBu)2(NMe2)2 on rutile TiO₂(110)", "what_changes": "how the surface is ended", "about": "These values are gathered from the members' own records, and the series may have further members that aren't given here. A pair of members is compared in the methods that have both. The methods disagree on it if two put it in opposite orders, each by more than any stated margin, and it's otherwise too close to tell if one is within that margin. Signs are counted likewise. A percentage is null where the mean size is within the margin. Agreement between methods doesn't show that they're right.", "quantities": [{"quantity": "adsorption energy, in eV", "methods_and_checks": ["Plane-wave PAW DFT, with one adsorbate in a periodic slab's cell. A learned potential proposed the poses, r²SCAN+rVV10 relaxed the best, and the other functionals took its lowest structure, which they relaxed again on metals and left as it was elsewhere, so another form may be lower in them. Each value is for the lowest structure found in which the adsorbate stays whole, counted from the clean slab and the free adsorbate, and is negative for binding. A member that reacted in every start, or in effect in its lowest structure, is missing. Reactions weren't searched for and no barrier was calculated, so a member with no remark on a lower product may be only metastable too. Members can also differ in their cell, as each one's coverage shows, and unlike surfaces in their slab's thickness and in how fully they're ended."], "members": [{"member": "bare rutile TiO₂(110)", "note": "0.7 per nm²; N bonded to the surface's Ti at 2.06 Å, with 1 W–N bond much stretched; the search also met a lower product of a reaction, at -2.78 eV in r²SCAN+rVV10; its class is unchecked against measurements; its own record has a doubt", "r²SCAN+rVV10": -1.92, "rev-vdW-DF2": -1.51, "RPBE-D3": -1.8, "HSE06-D3": -2.22, "ωB97M-V": -2.03}, {"member": "chlorinated rutile TiO₂(110), with 2.6 terminal Cl and 2.6 bridging Cl per nm²", "note": "0.4 per nm²; no bond to the surface; its class is unchecked against measurements; its own record has a doubt", "r²SCAN+rVV10": -1.29, "rev-vdW-DF2": -1.17, "RPBE-D3": -1.32}, {"member": "fluorinated rutile TiO₂(110), with 5.2 terminal F and 5.2 bridging F per nm²", "note": "0.7 per nm²; W bonded to the surface's F at 2.21 Å; counted from a metastable form of the clean slab; its class is unchecked against measurements; its own record has a doubt", "r²SCAN+rVV10": -1.49, "rev-vdW-DF2": -1.14, "RPBE-D3": -1.26, "HSE06-D3": -0.9}], "agreement": {"margin": 0.05, "all methods": {"on_each_member's_sign": {"agree": 3, "disagree": 0}, "on_each_pair's_order": {"agree": 2, "disagree": 1}}, "rev-vdW-DF2 against r²SCAN+rVV10": {"on_each_member's_sign": {"agree": 3, "disagree": 0}, "on_each_pair's_order": {"agree": 2, "disagree": 0, "too_close_to_tell": 1}, "mean_difference": 0.293, "mean_absolute_difference_as_percent_of_the_mean_size": 18.7, "mean_absolute_difference_in_changes_between_members_as_percent_of_their_mean_size": 46.0}, "RPBE-D3 against r²SCAN+rVV10": {"on_each_member's_sign": {"agree": 3, "disagree": 0}, "on_each_pair's_order": {"agree": 2, "disagree": 1}, "mean_difference": 0.107, "mean_absolute_difference_as_percent_of_the_mean_size": 8.1, "mean_absolute_difference_in_changes_between_members_as_percent_of_their_mean_size": 41.3}, "HSE06-D3 against r²SCAN+rVV10": {"on_each_member's_sign": {"agree": 2, "disagree": 0}, "on_each_pair's_order": {"agree": 1, "disagree": 0}, "mean_difference": 0.145, "mean_absolute_difference_as_percent_of_the_mean_size": 26.1, "mean_absolute_difference_in_changes_between_members_as_percent_of_their_mean_size": 207.0}}}]}